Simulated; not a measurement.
{"formula": "RbLuP2S6", "space_group": "P-1", "property": "band gap", "method": {"name": "HSE06, without phonons or spin–orbit coupling, but for the values that name the coupling", "program": "dft", "known_error": "In our tests on 150 semiconductors to which it gave 1 to 4 eV, HSE06 missed the measured gap by 0.3 eV on average, and was up to about 1 eV too narrow in ionic ones."}, "notes": ["HSE06's band edges were sought on its k-mesh, at points where the ground state's bands lie at or near their edges, and where its own levels pointed to a narrower gap. So a place that symmetry doesn't fix is usually taken from those bands, and is only rough.", "Coordinates of k are in the reciprocal axes of the conventional cell."], "values": {"band_gap_eV": 3.64, "gap_type": "indirect", "valence_top_at": "zone-boundary point k = (0.5, 0.5, 0)", "conduction_bottom_at": "near k = (0.19, 0.42, −0.35)", "least_direct_gap_eV": 3.72, "least_direct_gap_at": "zone-boundary point k = (0.5, 0.5, 0)", "band_gap_with_spin_orbit_eV": 3.64}, "structure": {"cell": {"a": 7.093, "b": 7.267, "c": 9.647, "alpha": 94.51, "beta": 94.11, "gamma": 89.56}, "sites": [["Rb", "2i", 0.0038, 0.0854, 0.2482], ["Lu", "2i", 0.4489, 0.6125, 0.2746], ["P", "2i", 0.1586, 0.5152, 0.9847], ["P", "2i", 0.4511, 0.8888, 0.562], ["S", "2i", 0.1803, 0.4722, 0.7755], ["S", "2i", 0.2115, 0.7839, 0.4579], ["S", "2i", 0.2365, 0.769, 0.0678], ["S", "2i", 0.3074, 0.3313, 0.0955], ["S", "2i", 0.3501, 0.3156, 0.4589], ["S", "2i", 0.4378, 0.0153, 0.753]], "relaxed_in": "r²SCAN", "starting_structure": "a guess, made by putting other elements into another crystal's structure, and relaxing or resizing it with learned potentials"}, "ground_state": {"method": "r²SCAN", "program": "dft", "energy_above_hull_meV_per_atom": 0, "band_gap_eV": 2.98, "magnetic_order": "none"}, "notes_on_the_results": {"notes": ["Spin–orbit coupling doesn't change the gap in r²SCAN on this structure, and so is taken not to change HSE06's."]}, "run_times": {"this_property": ["HSE06 single point with band energies (20 atoms, 24 k-points, bands at 8 k-points): 33 s on 32 vCPUs (Intel Xeon).", "r²SCAN+SOC single point with band energies (20 atoms, 24 k-points, with a search for the band edges over many further k-points): 16 s on 16 vCPUs (AMD EPYC).", "Together these used 22 vCPU-minutes.", "Of these, the runs added for a study of the band edges with spin–orbit coupling (methods run: r²SCAN+SOC) used 4.3 vCPU-minutes.", "A calculation may also rest on runs that weren't added for it."]}}